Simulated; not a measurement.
{"material": "P-3m1 MgAl₂C₂(0001) on P4₂/mnm CoF₂(101)", "family": "junctions of semiconductors and insulators", "design": {"substrate": "CoF2", "film": "MgAl2C2", "fit": 1}, "method": "One abrupt interface between two stoichiometric slabs in vacuum, at 0 K, with the film strained to the substrate. Indices are on the axes of each space group's standard setting. Each crystal was relaxed beforehand in r²SCAN+rVV10 in VASP. The learned potential PET-MAD ranked its faces and endings, and with D3 chose the arrangement, and but for magnetic metals and some other magnets set the film's thinning and inner displacements and each slab's far face, which DFT holds as they are. r²SCAN+rVV10 in our DFT code (PAW, 480 eV, dipole correction) relaxed up to 6 Å on each side of the interface, and the same atoms of each slab alone, for up to three pairs of endings. The values are those of the pair with the highest work of separation less the cost of its two cuts, which is the potential's less what the bare slabs gain in DFT. Band edges are those of the unstrained bulk crystals in HSE06, plus any spin–orbit shift from r²SCAN in VASP, lined up by the atoms' potentials in each slab's middle, and followed to the interface along any field there.", "check_against_measurements": {"summary": "The valence offsets were compared with published measurements on 103 pairs, whatever face was measured, and the conduction offsets on 40, many of them derived from measured gaps. They were 0.91 and 0.93 eV off (root mean square). Half of the valence offsets were within 0.38 eV, but 19 missed by over 1 eV, and the worst by 3.9 eV. Sorted afterwards, those with a face that is said to be made neutral by a partly filled plane, or with a warning of a field, did no better than predicting no change, and those with a gap of over 6 eV were about 1.2 eV off. The work and the dipole are unchecked. About a fifth of the library was added after this comparison: most of its magnets, ordered alloys and semimetals, every crystal of over 24 atoms, and those with Pr, Nd or a noble gas.", "properties": {"valence offset": {"bar": "missed, with a mean error in a change of 0.92 eV, against a bar of 0.35 and 1.76 for predicting no change", "least_change_taken_as_resolved": "0.95 eV"}, "conduction offset": {"bar": "missed, with a mean error in a change of 0.70 eV, against a bar of 0.35 and 1.42 for predicting no change", "least_change_taken_as_resolved": "0.95 eV"}}}, "warnings": ["HSE06 can miss a magnet's gap by over 1 eV. It makes those of iron(III)'s and chromium(III)'s oxides too wide, and those of manganese(II)'s compounds too narrow.", "Nothing tests how far the two crystals would react in time, or whether this interface could be grown. Other faces, endings or oxygen contents can give very different values."], "caution": "Some of these results are doubtful; see the notes after them.", "substrate": {"formula": "CoF2", "space_group": "P4_2/mnm", "lattice_lengths_A": [4.632, 4.632, 3.179], "face": "(101)", "cells_in_the_ending": 1, "outer_planes_before_relaxing": "F₂, Co₂ at 0.8 Å, F₂ at 1.6 Å, F₂ at 2.6 Å", "on_the_relaxed_bare_face": "each element's outermost atom lies at a depth of 0.0 Å for F and 0.8 Å for Co", "space_group_note": "The group is that without the spins. The cell was relaxed in a magnetic order of lower symmetry.", "hse06_gap_eV": 4.97, "r2scan_rvv10_gap_without_spin_orbit_coupling_eV": 1.71, "spin_orbit_coupling_included": false, "bare_ionisation_energy_eV": 7.57, "bare_electron_affinity_eV": 2.6}, "film": {"formula": "MgAl2C2", "space_group": "P-3m1", "lattice_lengths_A": [3.366, 3.366, 5.76], "face": "(0001)", "cells_in_the_ending": 1, "outer_planes_before_relaxing": "Al, C at 0.5 Å, Mg at 2.0 Å", "on_the_relaxed_bare_face": "each element's outermost atom lies at a depth of 0.0 Å for Al, 0.4 Å for C and 2.0 Å for Mg", "note": "The lattice lengths are the unstrained crystal's, and the bare levels the strained film's.", "hse06_gap_eV": 2.53, "r2scan_rvv10_gap_without_spin_orbit_coupling_eV": 2.13, "spin_orbit_coupling_included": false, "bare_ionisation_energy_eV": 4.22, "bare_electron_affinity_eV": 1.69}, "fit": "8 cells of MgAl₂C₂(0001) on 3 of CoF₂(101), with [1-100] along [10-1], in 78.1 Å² and 286 atoms; the film is strained by +3.2% and −3.6% in the plane and +0.3% along its normal", "values": {"valence_offset_eV": 2.11, "conduction_offset_eV": -0.33, "work_of_separation_J_per_m2": 1.35, "shortest_distance_across_A": 1.79, "interface_dipole_eV": -1.25, "alignment": "straddling (type I), with the lower conduction edge in MgAl₂C₂ and the higher valence edge in MgAl₂C₂"}, "standard_errors": {}, "definitions": {"valence_offset_eV": "The film's valence edge less the substrate's.", "conduction_offset_eV": "The film's conduction edge less the substrate's.", "work_of_separation_J_per_m2": "The energy to part the interface into two relaxed slabs, with the film still strained.", "shortest_distance_across_A": "The shortest distance between an atom of the substrate and one of the film.", "interface_dipole_eV": "How far joining raises the film's levels against the substrate's, from where a common vacuum level puts them."}, "search": ["the learned potential PET-MAD, with D3's dispersion, relaxed 32 placings, and has a work of separation of 1.62 J/m² for this one", "CoF₂ ends, before relaxing and in one cell of its face, in F₂, Co₂ at 0.8 Å, F₂ at 1.6 Å, F₂ at 2.6 Å", "MgAl₂C₂ ends, before relaxing and in one cell of its face, in Al, C at 0.5 Å, Mg at 2.0 Å", "the potential has no spin, and was given Zn in place of Co"], "other_endings": [], "bonding": "shortest distance across 1.79 Å (Al–F, the film's atom first); contacts within 1.17 times their covalent radii and 0.7 Å of both atoms' shortest: Al–F 7.7 per nm² at 1.79–1.91 Å, C–Co 2.6 per nm² at 1.88 Å", "magnetism": ["bulk CoF₂ is antiferromagnetic, with 2.7 µB on Co, which came lowest from 7 collinear starts in VASP's r²SCAN before it was relaxed; longer and non-collinear orders weren't tried, and the real crystal's may differ", "in our DFT code's spheres, which differ from VASP's, its magnetic atoms nearest the interface have 2.3 to 2.5 µB on Co, against 2.5 µB on Co at the bare face; inside the slab they have 2.6 µB on Co", "CoF₂'s cells are counted as magnetic ones, and its slab's moments needn't cancel", "with spins started as in the bulk, the joined cell has 0.0 µB, and its parts 0.0"], "moments_of_the_structures_atoms_bohr_magnetons": [-0.0, 0.0, 2.52, -2.52, -0.02, 0.02, -0.03, 0.03, 2.58, -2.58, -0.02, 0.02, -0.02, 0.02, 2.58, -2.58, -0.02, 0.02, -0.02, 0.02, 2.58, -2.58, -0.02, 0.02, -0.02, 0.02, 2.58, -2.58, -0.02, 0.02, -0.03, 0.01, 2.58, -2.58, -0.03, 0.03, -0.04, -0.01, 2.26, -2.47, 0.01, -0.01, -0.0, 0.0, 2.52, -2.52, -0.02, 0.02, -0.03, 0.03, 2.58, -2.58, -0.02, 0.02, -0.02, 0.02, 2.58, -2.58, -0.02, 0.02, -0.02, 0.02, 2.58, -2.58, -0.02, 0.02, -0.02, 0.02, 2.58, -2.58, -0.02, 0.02, -0.01, 0.03, 2.56, -2.54, -0.0, 0.03, 0.01, 0.04, 2.47, -2.26, 0.01, 0.03, -0.0, 0.0, 2.52, -2.52, -0.02, 0.02, -0.03, 0.03, 2.57, -2.58, -0.02, 0.02, -0.02, 0.02, 2.58, -2.58, -0.02, 0.02, -0.02, 0.02, 2.58, -2.58, -0.02, 0.02, -0.02, 0.02, 2.58, -2.58, -0.02, 0.02, -0.03, 0.03, 2.54, -2.56, -0.03, 0.0, -0.04, 0.04, 2.54, -2.54, -0.03, -0.01, -0.0, -0.0, 0.0, -0.0, 0.0, -0.0, -0.0, 0.0, -0.0, 0.0, -0.0, 0.0, -0.0, 0.0, 0.0, -0.0, 0.0, -0.0, -0.16, -0.0, 0.0, -0.0, 0.0, 0.0, 0.0, 0.0, 0.0, 0.0, 0.0, 0.0, -0.0, 0.0, -0.0, 0.0, -0.0, 0.0, -0.0, -0.0, -0.01, -0.01, -0.0, -0.0, 0.0, -0.0, 0.0, -0.0, 0.0, 0.0, -0.0, -0.0, 0.0, -0.0, 0.0, -0.0, 0.0, -0.0, 0.0, 0.0, 0.01, -0.0, 0.0, 0.0, -0.0, 0.0, 0.0, -0.0, -0.0, 0.0, 0.0, 0.0, 0.0, 0.0, -0.0, -0.0, -0.0, 0.0, -0.0, -0.0, 0.03, 0.0, 0.0, 0.0, -0.0, 0.0, -0.0, 0.0, -0.0, -0.0, 0.0, -0.0, 0.0, -0.0, 0.0, -0.0, 0.0, 0.0, 0.0, 0.0, 0.16, 0.01, -0.0, 0.0, 0.0, -0.0, 0.0, 0.0, 0.0, 0.0, 0.0, 0.0, -0.0, -0.0, -0.0, 0.0, -0.0, -0.0, -0.0, -0.0, -0.02, -0.0, -0.0, 0.0, -0.0, 0.0, -0.0, -0.0, 0.0, -0.0, -0.0, -0.0, -0.0, -0.0, 0.0, -0.0, -0.0, 0.0, -0.0, 0.0, 0.02, 0.0, -0.0, -0.0, 0.0, -0.0, -0.0, -0.0, -0.0, -0.0, -0.0, -0.0, -0.0, 0.0, 0.0, 0.0, 0.0, -0.0, 0.0, 0.0, -0.03, 0.0], "structure": {"cell_A": [[0.0, 5.618, 0.0], [-13.895, 0.0, 0.0], [0.0, 0.0, 56.0]], "symbols": "F F Co Co F F F F Co Co F F F F Co Co F F F F Co Co F F F F Co Co F F F F Co Co F F F F Co Co F F F F Co Co F F F F Co Co F F F F Co Co F F F F Co Co F F F F Co Co F F F F Co Co F F F F Co Co F F F F Co Co F F F F Co Co F F F F Co Co F F F F Co Co F F F F Co Co F F F F Co Co F F F F Co Co F F Al C Mg C Al Al C Mg C Al Al C Mg C Al Al C Mg C Al Al C Mg C Al Al C Mg C Al Al C Mg C Al Al C Mg C Al Al C Mg C Al Al C Mg C Al Al C Mg C Al Al C Mg C Al Al C Mg C Al Al C Mg C Al Al C Mg C Al Al C Mg C Al Al C Mg C Al Al C Mg C Al Al C Mg C Al Al C Mg C Al Al C Mg C Al Al C Mg C Al Al C Mg C Al Al C Mg C Al Al C Mg C Al Al C Mg C Al Al C Mg C Al Al C Mg C Al Al C Mg C Al Al C Mg C Al Al C Mg C Al Al C Mg C Al", "substrate_atoms": 126, "positions_from_the_learned_potential_A": [[-7.86, 3.86, 7.56], [-8.35, 1.05, 7.56], [-4.49, 5.1, 8.36], [-7.09, 2.29, 8.36], [-6.04, 0.61, 9.04], [-5.54, 3.42, 9.04], [-7.85, 2.14, 10.21], [-8.36, 4.95, 10.21], [-4.66, 3.3, 10.92], [-6.91, 0.49, 10.92], [-6.04, 4.48, 11.72], [-5.53, 1.67, 11.72], [-7.86, 0.42, 12.75], [-8.35, 3.23, 12.75], [-4.63, 1.58, 13.55], [-6.95, 4.39, 13.55], [-6.04, 2.74, 14.34], [-5.54, 5.55, 14.34], [-7.86, 4.24, 15.37], [-8.35, 1.43, 15.37], [-4.63, 5.4, 16.17], [-6.95, 2.59, 16.17], [-6.04, 0.94, 16.97], [-5.54, 3.75, 16.97], [-7.86, 2.44, 18.0], [-8.35, 5.25, 18.0], [-4.63, 3.6, 18.79], [-6.95, 0.79, 18.79], [-6.04, 4.76, 19.59], [-5.54, 1.95, 19.59], [-7.83, 0.67, 20.7], [-8.34, 3.39, 20.69], [-4.59, 1.81, 21.37], [-6.99, 4.62, 21.36], [-5.91, 3.06, 22.3], [-5.67, 0.25, 22.3], [-7.92, 4.42, 23.3], [-8.33, 1.6, 23.62], [-8.62, 5.57, 24.72], [-6.9, 2.8, 23.96], [-5.66, 1.43, 25.01], [-5.92, 4.24, 25.01], [-3.23, 3.86, 7.56], [-3.72, 1.05, 7.56], [-13.75, 5.1, 8.36], [-2.46, 2.29, 8.36], [-1.41, 0.61, 9.04], [-0.91, 3.42, 9.04], [-3.22, 2.14, 10.21], [-3.73, 4.95, 10.21], [-0.03, 3.3, 10.92], [-2.28, 0.49, 10.92], [-1.41, 4.48, 11.72], [-0.9, 1.67, 11.72], [-3.23, 0.42, 12.75], [-3.72, 3.23, 12.75], [0.0, 1.58, 13.55], [-2.32, 4.39, 13.55], [-1.41, 2.74, 14.34], [-0.91, 5.55, 14.34], [-3.23, 4.24, 15.37], [-3.72, 1.43, 15.37], [0.0, 5.4, 16.17], [-2.32, 2.59, 16.17], [-1.41, 0.94, 16.97], [-0.91, 3.75, 16.97], [-3.23, 2.44, 18.0], [-3.72, 5.25, 18.0], [0.0, 3.6, 18.79], [-2.32, 0.79, 18.79], [-1.41, 4.76, 19.59], [-0.91, 1.95, 19.59], [-3.24, 0.58, 20.69], [-3.74, 3.48, 20.69], [-0.07, 1.93, 21.36], [-2.22, 4.56, 21.41], [-1.4, 3.07, 22.3], [-1.03, 0.29, 22.27], [-3.25, 4.41, 23.63], [-3.66, 1.6, 23.3], [-4.68, 5.61, 23.96], [-2.95, 2.76, 24.72], [-1.09, 1.4, 25.01], [-13.78, 4.42, 25.2], [-12.49, 3.86, 7.56], [-12.98, 1.05, 7.56], [-9.12, 5.1, 8.36], [-11.72, 2.29, 8.36], [-10.67, 0.61, 9.04], [-10.17, 3.42, 9.04], [-12.48, 2.14, 10.21], [-12.99, 4.95, 10.21], [-9.3, 3.3, 10.92], [-11.55, 0.49, 10.92], [-10.67, 4.48, 11.72], [-10.16, 1.67, 11.72], [-12.49, 0.42, 12.75], [-12.98, 3.23, 12.75], [-9.26, 1.58, 13.55], [-11.58, 4.39, 13.55], [-10.67, 2.74, 14.34], [-10.17, 5.55, 14.34], [-12.49, 4.24, 15.37], [-12.98, 1.43, 15.37], [-9.26, 5.4, 16.17], [-11.58, 2.59, 16.17], [-10.67, 0.94, 16.97], [-10.17, 3.75, 16.97], [-12.49, 2.44, 18.0], [-12.98, 5.25, 18.0], [-9.26, 3.6, 18.79], [-11.58, 0.79, 18.79], [-10.67, 4.76, 19.59], [-10.17, 1.95, 19.59], [-12.51, 0.73, 20.62], [-12.96, 3.54, 20.62], [-9.36, 1.75, 21.4], [-11.51, 4.74, 21.36], [-10.54, 3.1, 22.27], [-10.18, 0.26, 22.3], [-12.49, 4.65, 23.1], [-12.98, 1.84, 23.09], [-13.82, 0.24, 23.88], [-11.65, 3.05, 23.88], [-11.7, 1.61, 25.2], [-10.49, 4.21, 25.01], [-3.19, 3.03, 48.44], [-1.45, 2.13, 48.01], [-1.45, 3.88, 46.41], [-3.18, 2.82, 44.84], [-1.45, 1.93, 44.39], [-3.18, 2.81, 42.65], [-1.45, 1.91, 42.19], [-1.45, 3.75, 40.63], [-3.18, 2.78, 39.07], [-1.45, 1.89, 38.6], [-3.18, 2.81, 36.87], [-1.45, 1.91, 36.41], [-1.45, 3.75, 34.85], [-3.18, 2.78, 33.29], [-1.45, 1.89, 32.82], [-3.19, 2.78, 31.04], [-1.46, 1.88, 30.63], [-1.2, 3.62, 29.05], [-3.19, 2.56, 26.68], [-1.33, 1.6, 26.82], [-6.66, 3.03, 48.44], [-4.92, 2.13, 48.01], [-4.92, 3.88, 46.41], [-6.66, 2.82, 44.84], [-4.92, 1.93, 44.39], [-6.66, 2.81, 42.65], [-4.92, 1.91, 42.19], [-4.92, 3.75, 40.63], [-6.66, 2.78, 39.07], [-4.92, 1.89, 38.6], [-6.66, 2.81, 36.87], [-4.92, 1.91, 36.41], [-4.92, 3.75, 34.85], [-6.66, 2.78, 33.29], [-4.92, 1.89, 32.82], [-6.67, 2.78, 31.1], [-4.93, 1.89, 30.61], [-5.15, 3.7, 29.05], [-6.69, 2.61, 27.54], [-5.02, 1.65, 26.8], [-4.92, 0.22, 48.44], [-3.19, 4.94, 48.01], [-3.18, 1.07, 46.41], [-4.92, 0.01, 44.84], [-3.18, 4.73, 44.39], [-4.92, 5.62, 42.65], [-3.18, 4.72, 42.19], [-3.18, 0.94, 40.63], [-4.92, 5.59, 39.07], [-3.18, 4.7, 38.6], [-4.92, 5.62, 36.87], [-3.18, 4.72, 36.41], [-3.18, 0.94, 34.85], [-4.92, 5.59, 33.29], [-3.18, 4.7, 32.82], [-4.91, 5.59, 31.1], [-3.19, 4.7, 30.67], [-3.12, 0.68, 29.01], [-4.89, 5.42, 27.54], [-3.15, 4.5, 27.03], [-10.13, 3.03, 48.44], [-8.4, 2.13, 48.01], [-8.39, 3.88, 46.41], [-10.13, 2.82, 44.84], [-8.39, 1.93, 44.39], [-10.13, 2.81, 42.65], [-8.39, 1.91, 42.19], [-8.39, 3.75, 40.63], [-10.13, 2.78, 39.07], [-8.39, 1.89, 38.6], [-10.13, 2.81, 36.87], [-8.39, 1.91, 36.41], [-8.39, 3.75, 34.85], [-10.13, 2.78, 33.29], [-8.39, 1.89, 32.82], [-10.13, 2.77, 31.08], [-8.39, 1.89, 30.68], [-8.46, 3.48, 29.01], [-10.11, 2.57, 27.62], [-8.43, 1.69, 27.03], [-8.4, 0.22, 48.44], [-6.66, 4.94, 48.01], [-6.66, 1.07, 46.41], [-8.4, 0.01, 44.84], [-6.66, 4.73, 44.39], [-8.39, 5.62, 42.65], [-6.66, 4.72, 42.19], [-6.66, 0.94, 40.63], [-8.39, 5.59, 39.07], [-6.66, 4.7, 38.6], [-8.39, 5.62, 36.87], [-6.66, 4.72, 36.41], [-6.66, 0.94, 34.85], [-8.39, 5.59, 33.29], [-6.66, 4.7, 32.82], [-8.39, 5.59, 31.04], [-6.65, 4.7, 30.61], [-6.42, 0.89, 29.05], [-8.39, 5.37, 26.67], [-6.56, 4.46, 26.8], [-13.61, 3.03, 48.44], [-11.87, 2.13, 48.01], [-11.87, 3.88, 46.41], [-13.61, 2.82, 44.84], [-11.87, 1.93, 44.39], [-13.6, 2.81, 42.65], [-11.87, 1.91, 42.19], [-11.87, 3.75, 40.63], [-13.6, 2.78, 39.07], [-11.87, 1.89, 38.6], [-13.6, 2.81, 36.87], [-11.87, 1.91, 36.41], [-11.87, 3.75, 34.85], [-13.6, 2.78, 33.29], [-11.87, 1.89, 32.82], [-13.59, 2.75, 31.08], [-11.86, 1.86, 30.68], [-11.85, 3.58, 28.98], [-13.6, 2.56, 27.58], [-11.87, 1.63, 26.97], [-11.87, 0.22, 48.44], [-10.13, 4.94, 48.01], [-10.13, 1.07, 46.41], [-11.87, 0.01, 44.84], [-10.13, 4.73, 44.39], [-11.87, 5.62, 42.65], [-10.13, 4.72, 42.19], [-10.13, 0.94, 40.63], [-11.87, 5.59, 39.07], [-10.13, 4.7, 38.6], [-11.87, 5.62, 36.87], [-10.13, 4.72, 36.41], [-10.13, 0.94, 34.85], [-11.87, 5.59, 33.29], [-10.13, 4.7, 32.82], [-11.89, 5.55, 31.08], [-10.12, 4.69, 30.63], [-10.37, 0.81, 29.05], [-11.88, 5.37, 27.58], [-10.25, 4.4, 26.82], [-1.45, 0.22, 48.44], [-13.61, 4.94, 48.01], [-13.61, 1.07, 46.41], [-1.45, 0.01, 44.84], [-13.61, 4.73, 44.39], [-1.45, 5.62, 42.65], [-13.6, 4.72, 42.19], [-13.6, 0.94, 40.63], [-1.45, 5.59, 39.07], [-13.6, 4.7, 38.6], [-1.45, 5.62, 36.87], [-13.6, 4.72, 36.41], [-13.6, 0.94, 34.85], [-1.45, 5.59, 33.29], [-13.6, 4.7, 32.82], [-1.45, 5.58, 31.08], [-13.62, 4.67, 30.68], [-13.62, 0.77, 28.98], [-1.47, 5.38, 27.62], [-13.6, 4.44, 26.97]], "relaxed_positions_A": [[-7.86, 3.86, 7.56], [-8.35, 1.05, 7.56], [-4.49, 5.1, 8.36], [-7.09, 2.29, 8.36], [-6.04, 0.61, 9.04], [-5.54, 3.42, 9.04], [-7.85, 2.14, 10.21], [-8.36, 4.95, 10.21], [-4.66, 3.3, 10.92], [-6.91, 0.49, 10.92], [-6.04, 4.48, 11.72], [-5.53, 1.67, 11.72], [-7.86, 0.42, 12.75], [-8.35, 3.23, 12.75], [-4.63, 1.58, 13.55], [-6.95, 4.39, 13.55], [-6.04, 2.74, 14.34], [-5.54, 5.55, 14.34], [-7.86, 4.24, 15.37], [-8.35, 1.43, 15.37], [-4.63, 5.4, 16.17], [-6.95, 2.59, 16.17], [-6.04, 0.94, 16.97], [-5.54, 3.75, 16.97], [-7.86, 2.44, 18.0], [-8.35, 5.25, 18.0], [-4.63, 3.6, 18.79], [-6.95, 0.79, 18.79], [-6.04, 4.76, 19.59], [-5.54, 1.95, 19.59], [-7.83, 0.65, 20.66], [-8.35, 3.41, 20.66], [-4.59, 1.8, 21.45], [-6.99, 4.61, 21.45], [-6.01, 2.98, 22.29], [-5.57, 0.18, 22.29], [-7.93, 4.4, 23.32], [-8.3, 1.49, 23.48], [-8.56, 5.59, 24.89], [-6.97, 2.77, 24.06], [-5.69, 1.41, 24.96], [-5.89, 4.22, 24.96], [-3.23, 3.86, 7.56], [-3.72, 1.05, 7.56], [-13.75, 5.1, 8.36], [-2.46, 2.29, 8.36], [-1.41, 0.61, 9.04], [-0.91, 3.42, 9.04], [-3.22, 2.14, 10.21], [-3.73, 4.95, 10.21], [-0.03, 3.3, 10.92], [-2.28, 0.49, 10.92], [-1.41, 4.48, 11.72], [-0.9, 1.67, 11.72], [-3.23, 0.42, 12.75], [-3.72, 3.23, 12.75], [0.0, 1.58, 13.55], [-2.32, 4.39, 13.55], [-1.41, 2.74, 14.34], [-0.91, 5.55, 14.34], [-3.23, 4.24, 15.37], [-3.72, 1.43, 15.37], [0.0, 5.4, 16.17], [-2.32, 2.59, 16.17], [-1.41, 0.94, 16.97], [-0.91, 3.75, 16.97], [-3.23, 2.44, 18.0], [-3.72, 5.25, 18.0], [0.0, 3.6, 18.79], [-2.32, 0.79, 18.79], [-1.41, 4.76, 19.59], [-0.91, 1.95, 19.59], [-3.23, 0.6, 20.66], [-3.75, 3.46, 20.66], [-0.06, 1.87, 21.36], [-2.29, 4.57, 21.48], [-1.37, 3.03, 22.2], [-0.98, 0.23, 22.3], [-3.28, 4.3, 23.48], [-3.65, 1.59, 23.32], [-4.61, 5.58, 24.06], [-3.02, 2.78, 24.89], [-1.15, 1.47, 24.97], [-13.7, 4.38, 25.16], [-12.49, 3.86, 7.56], [-12.98, 1.05, 7.56], [-9.12, 5.1, 8.36], [-11.72, 2.29, 8.36], [-10.67, 0.61, 9.04], [-10.17, 3.42, 9.04], [-12.48, 2.14, 10.21], [-12.99, 4.95, 10.21], [-9.3, 3.3, 10.92], [-11.55, 0.49, 10.92], [-10.67, 4.48, 11.72], [-10.16, 1.67, 11.72], [-12.49, 0.42, 12.75], [-12.98, 3.23, 12.75], [-9.26, 1.58, 13.55], [-11.58, 4.39, 13.55], [-10.67, 2.74, 14.34], [-10.17, 5.55, 14.34], [-12.49, 4.24, 15.37], [-12.98, 1.43, 15.37], [-9.26, 5.4, 16.17], [-11.58, 2.59, 16.17], [-10.67, 0.94, 16.97], [-10.17, 3.75, 16.97], [-12.49, 2.44, 18.0], [-12.98, 5.25, 18.0], [-9.26, 3.6, 18.79], [-11.58, 0.79, 18.79], [-10.67, 4.76, 19.59], [-10.17, 1.95, 19.59], [-12.54, 0.67, 20.57], [-12.94, 3.48, 20.57], [-9.29, 1.76, 21.48], [-11.52, 4.68, 21.36], [-10.59, 3.04, 22.3], [-10.21, 0.22, 22.2], [-12.53, 4.67, 23.06], [-12.94, 1.87, 23.06], [-13.77, 0.33, 23.96], [-11.7, 3.13, 23.96], [-11.78, 1.57, 25.16], [-10.43, 4.28, 24.97], [-3.19, 3.03, 48.41], [-1.45, 2.13, 47.98], [-1.45, 3.88, 46.38], [-3.19, 2.82, 44.81], [-1.45, 1.93, 44.36], [-3.18, 2.81, 42.62], [-1.45, 1.92, 42.16], [-1.45, 3.75, 40.6], [-3.18, 2.78, 39.03], [-1.45, 1.89, 38.57], [-3.18, 2.81, 36.84], [-1.45, 1.92, 36.38], [-1.45, 3.75, 34.82], [-3.18, 2.78, 33.26], [-1.45, 1.89, 32.79], [-3.18, 2.78, 31.02], [-1.45, 1.88, 30.6], [-1.21, 3.63, 29.04], [-3.21, 2.55, 26.75], [-1.29, 1.6, 26.8], [-6.66, 3.03, 48.41], [-4.92, 2.13, 47.98], [-4.92, 3.88, 46.38], [-6.66, 2.82, 44.81], [-4.92, 1.93, 44.36], [-6.66, 2.81, 42.62], [-4.92, 1.92, 42.16], [-4.92, 3.75, 40.6], [-6.66, 2.78, 39.03], [-4.92, 1.89, 38.57], [-6.66, 2.81, 36.84], [-4.92, 1.92, 36.38], [-4.92, 3.75, 34.82], [-6.66, 2.78, 33.26], [-4.92, 1.89, 32.79], [-6.67, 2.78, 31.06], [-4.93, 1.89, 30.56], [-5.1, 3.69, 29.02], [-6.7, 2.59, 27.47], [-5.04, 1.63, 26.75], [-4.92, 0.22, 48.41], [-3.19, 4.94, 47.98], [-3.18, 1.07, 46.38], [-4.92, 0.01, 44.81], [-3.18, 4.74, 44.36], [-4.92, 5.62, 42.62], [-3.18, 4.72, 42.16], [-3.18, 0.94, 40.6], [-4.92, 5.59, 39.03], [-3.18, 4.7, 38.57], [-4.92, 5.62, 36.84], [-3.18, 4.72, 36.38], [-3.18, 0.94, 34.82], [-4.92, 5.59, 33.26], [-3.18, 4.7, 32.79], [-4.91, 5.59, 31.06], [-3.19, 4.7, 30.62], [-3.12, 0.71, 28.99], [-4.88, 5.4, 27.47], [-3.12, 4.54, 26.94], [-10.13, 3.03, 48.41], [-8.4, 2.13, 47.98], [-8.4, 3.88, 46.38], [-10.13, 2.82, 44.81], [-8.4, 1.93, 44.36], [-10.13, 2.81, 42.62], [-8.39, 1.92, 42.16], [-8.39, 3.75, 40.6], [-10.13, 2.78, 39.03], [-8.39, 1.89, 38.57], [-10.13, 2.81, 36.84], [-8.39, 1.92, 36.38], [-8.39, 3.75, 34.82], [-10.13, 2.78, 33.26], [-8.39, 1.89, 32.79], [-10.13, 2.77, 31.06], [-8.39, 1.89, 30.62], [-8.46, 3.51, 28.99], [-10.12, 2.58, 27.57], [-8.45, 1.73, 26.94], [-8.4, 0.22, 48.41], [-6.66, 4.94, 47.98], [-6.66, 1.07, 46.38], [-8.4, 0.01, 44.81], [-6.66, 4.74, 44.36], [-8.39, 5.62, 42.62], [-6.66, 4.72, 42.16], [-6.66, 0.94, 40.6], [-8.39, 5.59, 39.03], [-6.66, 4.7, 38.57], [-8.39, 5.62, 36.84], [-6.66, 4.72, 36.38], [-6.66, 0.94, 34.82], [-8.39, 5.59, 33.26], [-6.66, 4.7, 32.79], [-8.4, 5.59, 31.02], [-6.65, 4.7, 30.56], [-6.48, 0.88, 29.02], [-8.37, 5.36, 26.75], [-6.54, 4.44, 26.75], [-13.61, 3.03, 48.41], [-11.87, 2.13, 47.98], [-11.87, 3.88, 46.38], [-13.61, 2.82, 44.81], [-11.87, 1.93, 44.36], [-13.6, 2.81, 42.62], [-11.87, 1.92, 42.16], [-11.87, 3.75, 40.6], [-13.6, 2.78, 39.03], [-11.87, 1.89, 38.57], [-13.6, 2.81, 36.84], [-11.87, 1.92, 36.38], [-11.87, 3.75, 34.82], [-13.6, 2.78, 33.26], [-11.87, 1.89, 32.79], [-13.59, 2.75, 31.07], [-11.86, 1.87, 30.64], [-11.86, 3.6, 28.98], [-13.6, 2.57, 27.56], [-11.88, 1.64, 26.94], [-11.87, 0.22, 48.41], [-10.13, 4.94, 47.98], [-10.13, 1.07, 46.38], [-11.87, 0.01, 44.81], [-10.13, 4.74, 44.36], [-11.87, 5.62, 42.62], [-10.13, 4.72, 42.16], [-10.13, 0.94, 40.6], [-11.87, 5.59, 39.03], [-10.13, 4.7, 38.57], [-11.87, 5.62, 36.84], [-10.13, 4.72, 36.38], [-10.13, 0.94, 34.82], [-11.87, 5.59, 33.26], [-10.13, 4.7, 32.79], [-11.88, 5.56, 31.07], [-10.12, 4.69, 30.6], [-10.36, 0.82, 29.04], [-11.87, 5.38, 27.56], [-10.28, 4.41, 26.8], [-1.45, 0.22, 48.41], [-13.61, 4.94, 47.98], [-13.61, 1.07, 46.38], [-1.45, 0.01, 44.81], [-13.61, 4.74, 44.36], [-1.45, 5.62, 42.62], [-13.6, 4.72, 42.16], [-13.6, 0.94, 40.6], [-1.45, 5.59, 39.03], [-13.6, 4.7, 38.57], [-1.45, 5.62, 36.84], [-13.6, 4.72, 36.38], [-13.6, 0.94, 34.82], [-1.45, 5.59, 33.26], [-13.6, 4.7, 32.79], [-1.45, 5.58, 31.06], [-13.62, 4.68, 30.64], [-13.61, 0.79, 28.98], [-1.46, 5.39, 27.57], [-13.59, 4.45, 26.94]], "largest_force_eV_per_A": 0.061}, "notes_on_the_results": {"warnings": ["CoF₂'s d shells can be filled in several ways of nearly equal energy, and no lower one was sought, in the bulk or in a slab. Its gap and the work are less sure for that.", "The joined cell has rearranged, moving an atom of F in CoF₂ by 1.2 Å, and another search could end elsewhere.", "The crystals have begun to react or mix, and the values include that. These atoms have lost at least half of their shortest bonds to their own crystal, and are bonded to the other: 2 F of CoF₂ (from Co to Al)."]}, "run_times": ["structure search with the learned potential PET-MAD and D3 (286 atoms): 922 s on 16 vCPUs (AMD EPYC).", "r²SCAN+rVV10 potentials and edges of a bulk crystal in our DFT code, 2 runs (5 to 6 atoms): 4 to 6 s each on 16 vCPUs (AMD EPYC).", "HSE06 band edges of a bulk crystal in our DFT code, 2 runs (5 to 6 atoms): 6 to 8 s each on 16 vCPUs (AMD EPYC).", "r²SCAN+rVV10 relaxation of a slab in our DFT code, 2 runs (286 atoms): 2,754 to 3,946 s each on 60 vCPUs (Intel Xeon).", "r²SCAN+rVV10 single point of a slab in our DFT code (286 atoms): 974 s on 60 vCPUs (Intel Xeon).", "r²SCAN+rVV10 relaxation of a slab in our DFT code, 2 runs (126 to 160 atoms): 508 to 876 s each on 16 vCPUs (Intel Xeon).", "r²SCAN+rVV10 single point of a slab in our DFT code, 2 runs (126 to 160 atoms): 83 to 656 s each on 16 vCPUs (Intel Xeon)."]}